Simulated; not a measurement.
{"formula": "Y5Ru3Ga2", "space_group": "I2_13", "property": "Bader charges", "method": {"name": "r²SCAN, with Bader's analysis of the density", "program": "our DFT code", "known_error": "In our tests on over 100 crystals, our DFT code's and VASP's mean charges of an element differed by 0.01 e in the median, and by about 0.3 e at most, in perchlorates, where our DFT code's match a calculation with all the electrons."}, "notes": ["Sites are numbered by element in the order of the structure's list, and are given only where an element's atoms differ by 0.05 e or more.", "A Bader charge is not an oxidation state: in a salt it's usually smaller, and in an alloy it also counts how the atoms share the space.", "Our own script averages the atoms' charges, and gives any maximum of the density on a bond between two like atoms of a non-metal or metalloid to those atoms.", "Electrons between the atoms, as in an electride, count as an atom's unless the density has a maximum there."], "values": {"mean_charges_e": {"Y": 1.45, "Ru": -2.08, "Ga": -0.52}, "charges_of_unlike_sites_e": {"Y1": 1.37, "Y2": 1.51}, "mean_basin_volumes_Å3": {"Y": 17.2, "Ru": 30.3, "Ga": 21.6}}, "structure": {"cell": {"a": 9.581}, "sites": [["Y", "8a", 0.1083, 0.1083, 0.1083], ["Y", "12b", 0.4334, 0, 0.25], ["Ru", "12b", 0.8716, 0, 0.25], ["Ga", "8a", 0.2922, 0.2922, 0.2922]], "relaxed_in": "r²SCAN", "starting_structure": "a guess, made by putting other elements into another crystal's structure, and relaxing or resizing it with learned potentials"}, "ground_state": {"method": "r²SCAN", "program": "our DFT code", "energy_above_hull_meV_per_atom": 0, "magnetic_order": "none"}, "run_times": {"this_property": ["Our DFT code, r²SCAN single point with Bader charges (20 atoms, 6×6×6 k-mesh): 50 s on 4 vCPUs (AMD EPYC)."]}}